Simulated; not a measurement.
{"formula": "CsAcO2", "space_group": "P6_3/mmc", "property": "effective masses", "method": {"name": "r²SCAN without spin–orbit coupling or phonons, as the bare bands' conductivity masses, averaged over each edge's carriers at 300 K", "program": "The DFT code and BoltzTraP2 26.3.1"}, "notes": ["A carrier's mass is the harmonic mean over directions.", "The distance to the next band is the least at one k-point, among the states within 0.1 eV of the edge.", "Spin–orbit coupling on its heavy atoms can change the masses markedly.", "The remaining notes are on the crystal's structure and ground state.", "The gap in r²SCAN is typically 20 to 30% too narrow, by our tests.", "With spin–orbit coupling a gap in r²SCAN is usually too narrow, so it needn't be nearer the real one than the gap without."], "caution": "Some of these results are doubtful; see the notes after them.", "values": {"electron_mass_mₑ": 0.59, "electron_masses_by_direction_mₑ": {"in the ab plane": 0.54, "along c": 0.71}, "electron_density_of_states_mass_mₑ": 1.3, "effective_density_of_conduction_states_at_300_K_per_cm3": 3.8e+19, "conduction_bottom_at": "M", "distance_to_the_next_conduction_band_eV": 0.43, "hole_mass_mₑ": 3.1, "hole_masses_by_direction_mₑ": {"in the ab plane": 2.4, "along c": 8.1}, "hole_density_of_states_mass_mₑ": 7.8, "effective_density_of_valence_states_at_300_K_per_cm3": 5.4e+20, "valence_top_at": "M", "distance_to_the_next_valence_band_eV": 0.0}, "structure": {"cell": {"a": 3.9, "c": 13.864}, "sites": [["Cs", "2c", "1/3", "2/3", 0.25], ["Ac", "2a", 0, 0, 0], ["O", "4f", "1/3", "2/3", 0.5878]], "relaxed_in": "r²SCAN", "starting_structure": "a guess, made by putting other elements into another crystal's structure, and relaxing or resizing it with learned potentials"}, "ground_state": {"method": "r²SCAN", "program": "dft", "energy_above_hull_meV_per_atom": 0, "magnetic_order": "none"}, "notes_on_the_results": {"on_the_method": {"known_error": "We have no test on bands as narrow as its holes', whose masses depend strongly on the functional, and whose real carriers often hop as small polarons, while in our tests the electrons' masses of 12 semiconductors were 8% off HSE06's."}}, "run_times": {"this_property": ["r²SCAN single point with band energies, 3 runs (8 atoms, 72 k-points): from 14 s (bands at 32 k-points) to 33 s (bands at 138 k-points) on 4 vCPUs (Intel Xeon), summing to 70 s.", "r²SCAN single point with band energies, 3 runs (8 atoms, 72 k-points): from 11 s to 15 s (both of those: bands at 320 k-points) on 16 vCPUs (Intel Xeon), summing to 40 s.", "BoltzTraP2, band interpolation and Boltzmann transport (8 atoms, 8 bands, 438 irreducible k-points): 20 s on 4 vCPUs (AMD EPYC).", "Together these used 17 vCPU-minutes."]}}